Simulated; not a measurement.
{"formula": "K8AlSb4", "space_group": "Fd-3m", "property": "magnetic ground state among collinear orders", "method": {"name": "r²SCAN+rVV10", "program": "dft", "known_error": "On metals with no moment on V to Ni or in an f shell in our tests, it told rightly whether a magnet has a net moment or is an antiferromagnet in 4 of 7, gave moments to 7 of 18 that have no magnetic order, and made weak magnets' moments several times too large. Its competing phases and elements may have used any of our builds. Put on one zero, their energies agreed within 0.13 meV per atom in nine of ten, but about one magnetic run in fifty ended in another state."}, "notes": ["The moments are spins alone, and a site's is that within a sphere whose radius is about 0.4 of its atom's shortest bond.", "The values with spin–orbit coupling rest on a further run, with no atom moved and the spins started along c. All the others leave it out."], "caution": "Some of these results are doubtful; see the notes after them.", "values": {"magnetic_order": "ferromagnetic", "kind_of_order_is_decided_in_this_method": false, "net_moment_μB_per_formula_unit": 0.97, "magnetisation_T": 0.022, "site_moments_μB": {"Sb": 0.09}, "spin_polarisation_at_fermi_level_percent": -93, "whole_band_gap_of_the_insulating_spin_eV": 0.81, "with_spin_orbit": {"net_spin_moment_μB_per_formula_unit": 0.0}, "without_it_on_the_same_k_points": {"net_spin_moment_μB_per_formula_unit": 0.97}, "list_of_orders": [{"order": "parallel spins", "energy_meV_per_magnetic_atom": 0}, {"order": "no moments", "energy_meV_per_magnetic_atom": 5.5}]}, "structure": {"origin_choice": 2, "cell": {"a": 16.068}, "sites": [["K", "16c", 0, 0, 0], ["K", "48f", 0.4025, 0.125, 0.125], ["Al", "8a", 0.125, 0.125, 0.125], ["Sb", "32e", 0.2252, 0.2252, 0.2252]], "relaxed_in": "r²SCAN+rVV10", "starting_structure": "a guess, made by putting other elements into another crystal's structure, and relaxing or resizing it with learned potentials"}, "ground_state": {"method": "r²SCAN+rVV10", "program": "dft", "energy_above_hull_meV_per_atom": 29}, "notes_on_the_results": {"notes": ["By their coarse meshes of k-points, the list's energies can be several meV off.", "The polarisation is averaged over about 0.1 eV, and is negative since it favours the minority spin.", "The magnetic order is undecided, since a rougher run with opposed spins, which are slight within the atomic spheres, ended near or below parallel spins and wasn't followed up. The values are for the lowest of the other states. DFT often gives a metal weak moments that the real one lacks, so this one's may not be real.", "No state is clearly lower than this one, of those found from seven collinear starts. The list's distances and energies, per Sb, are from rougher runs with fewer k-points, on the structure relaxed from parallel spins. With the full k-points, and relaxed only where that promised a gain, the best other state lies 5.6 meV per Sb higher. One rougher run, whose opposed spins are slight within the atomic spheres, ended 3.4 meV per Sb above parallel spins, and isn't counted among the other states. So parallel spins may lead by less or not at all.", "The ground state's Fermi level lies less than 0.1 eV below a gap of about 0.6 eV, with 2 holes between them for every 26 atoms. It is a half-metal, with its gap in the majority spin. The polarisation's average reaches an edge of that gap, so the polarisation isn't a half-metal's 100% in the other spin, and the crystal may only be near one.", "Its states at the Fermi level have no value with spin–orbit coupling, since the ground state and the further runs with it and without it don't all have the same net moment, which may or may not be the coupling's doing.", "The moments vanish in a run with spin–orbit coupling, so the magnetic order that is given may exist only without it."]}}